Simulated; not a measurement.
{"formula": "K3LuV2O8", "space_group": "P2_1/m", "property": "band gap", "method": {"name": "HSE06, without phonons or spin–orbit coupling, but for the values that name the coupling", "program": "dft", "known_error": "In our tests on 35 oxides of early transition metals to which it gave over 4 eV, HSE06's gap was always wider than the measured one, mostly an edge of absorption, by 1.0 eV on average."}, "notes": ["Coordinates of k are in the reciprocal axes of the conventional cell."], "values": {"band_gap_eV": 5.17, "gap_type": "direct", "valence_top_at": "zone-boundary point k = (0.5, 0, 0)", "conduction_bottom_at": "zone-boundary point k = (0.5, 0, 0)", "least_direct_gap_eV": 5.17, "band_gap_with_spin_orbit_eV": 5.1}, "structure": {"cell": {"a": 7.714, "b": 5.879, "c": 9.778, "beta": 92.08}, "sites": [["K", "2e", 0.0017, 0.25, 0.2938], ["K", "2e", 0.199, 0.25, 0.9309], ["K", "2e", 0.7026, 0.25, 0.5761], ["Lu", "2e", 0.4776, 0.25, 0.236], ["V", "2e", 0.2646, 0.25, 0.6005], ["V", "2e", 0.716, 0.25, 0.9226], ["O", "2e", 0.0486, 0.25, 0.5862], ["O", "2e", 0.3515, 0.25, 0.4404], ["O", "2e", 0.538, 0.25, 0.0213], ["O", "2e", 0.8889, 0.25, 0.0297], ["O", "4f", 0.282, 0.5106, 0.1812], ["O", "4f", 0.3316, 0.0081, 0.6883]], "relaxed_in": "r²SCAN", "starting_structure": "a guess, made by putting other elements into another crystal's structure, and relaxing or resizing it with learned potentials"}, "ground_state": {"method": "r²SCAN", "program": "dft", "energy_above_hull_meV_per_atom": 0, "band_gap_eV": 3.96, "magnetic_order": "none"}, "notes_on_the_results": {"notes": ["The gap with spin–orbit coupling is HSE06's, less the 0.07 eV that the coupling takes from the gap in r²SCAN on this structure."]}, "run_times": {"this_property": ["HSE06 single point with band energies (28 atoms, 18 k-points, bands at 3 k-points): 4.5 min on 16 vCPUs (Intel Xeon).", "r²SCAN+SOC single point with band energies (28 atoms, 24 k-points, with a search for the band edges): 43 min on 16 vCPUs (AMD EPYC).", "Together these used 13 vCPU-hours.", "Of these, the runs added for a study of the band edges with spin–orbit coupling used 12 vCPU-hours."]}}